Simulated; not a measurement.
{"formula": "Cu2Cr3AsS8", "space_group": "R-3m", "property": "orbital make-up of the electronic states", "method": {"name": "r²SCAN, with Löwdin's projections of the states", "program": "our DFT code", "known_error": "In our tests on 61 crystals, our DFT code and VASP agreed within 0.05 eV on a centre and 1 point on a share nine times in ten, but another choice of orbitals often changes a share by 10 to 60% of itself, and typically moves a centre by 0.1 eV, or by 0.3 for an early metal's d and 0.7 for a metal's p."}, "notes": ["Our DFT code projects the states on free atoms' orbitals, made orthogonal by Löwdin's method, and our own script averages over energy, so counts and shares are approximate.", "A shell's centre is the mean energy of the middle 80% of its filled states, over all its element's atoms, and its marks are the means around their 10% and 90% points. Its count includes its share of the bonds, so a formally empty shell has one too.", "Energies are from the Fermi level, and states are counted down to −12 eV, or −17 for Cr 3d, As 4s, As 4p and S 3p. A shell may have gaps between its marks, so its centre is a mean and needn't be a level. Weight in a distant band can pull a mark far out, and the centre too.", "Densities of states are of both spins, and are converged to about 5%, except beside narrow peaks and in dips. Those at the Fermi level are averaged over about 0.1 eV, so beside a steep edge they take in its tail.", "The rest of the states lies in shells that aren't named, such as most elements' outer s, or in no orbital, as between the atoms. Most metals' empty p shells aren't projected on, so their neighbours' counts and shares take in part of that weight.", "The remaining notes are on the crystal's structure and ground state.", "Without a U, r²SCAN can turn an insulating sulfide or selenide with moments into a metal, as r²SCAN did GaV₄S₈ in our tests, though most such metals had no gap in HSE06 either.", "r²SCAN can give a metal moments that are too large, or that the real one lacks, and can choose the wrong order."], "caution": "The crystal's structure or ground state is in some doubt; see the notes after the results.", "values": {"filled_shells": {"Cu 3d": {"electrons_per_atom": 9.6, "centre_eV": -2.07, "lower_mark_eV": -3.8, "upper_mark_eV": -0.8}, "Cr 3d": {"electrons_per_atom": 4.7, "centre_eV": -2.24, "lower_mark_eV": -5.6, "upper_mark_eV": -0.7}, "As 4s": {"electrons_per_atom": 1.7, "centre_eV": -11.16, "lower_mark_eV": -15.4, "upper_mark_eV": -2.7}, "As 4p": {"electrons_per_atom": 2.6, "centre_eV": null, "lower_mark_eV": null, "upper_mark_eV": -2.1}, "S 3p": {"electrons_per_atom": 4.6, "centre_eV": -3.38, "lower_mark_eV": -5.7, "upper_mark_eV": -0.9}}, "states_at_the_fermi_level_per_eV_per_atom": 0.4, "mean_states_per_eV_per_atom_in_ranges_from_the_fermi_level": {"−1.5 to 0 eV": 0.87, "−0.3 to 0 eV": 0.56, "0 to 0.3 eV": 0.2, "0 to 1.5 eV": 0.096}, "shares_at_the_fermi_level_percent": {"S 3p": 56, "Cu 3d": 21, "Cr 3d": 15, "As 4s": 3, "As 4p": 1, "the rest": 3}, "states_at_the_fermi_level_per_eV_per_atom_of_its_element": {"Cu 3d": 0.59, "Cr 3d": 0.28, "As 4s": 0.16, "As 4p": 0.052, "S 3p": 0.39}}, "structure": {"cell": {"a": 6.96, "c": 17.375}, "sites": [["Cu", "6c", 0, 0, 0.3712], ["Cr", "9d", 0.5, 0, 0.5], ["As", "3a", 0, 0, 0], ["S", "6c", 0, 0, 0.2415], ["S", "18h", 0.1588, 0.8412, 0.088]], "relaxed_in": "r²SCAN", "starting_structure": "a guess, made by putting other elements into another crystal's structure, and relaxing or resizing it with learned potentials"}, "ground_state": {"method": "r²SCAN", "program": "our DFT code", "energy_above_hull_meV_per_atom": 0, "magnetic_order": "ferromagnetic", "kind_of_order_is_decided_in_this_method": false}, "notes_on_the_results": {"notes": ["Part of As 4p lies far down, among the s bands, which pull its lower mark down to −13.6 eV, and can pull its centre too, which comes out at −6.34 eV, so neither is given as a value.", "Within 1.5 eV of the Fermi level the density of states, per eV and atom and averaged over about 0.1 eV, is highest (1.35) at the lower end of that range. Within 1.5 eV of the Fermi level it is lowest (0.015) at +1.40 eV.", "The remaining notes are on the crystal's structure and ground state.", "The magnetic order is undecided, since the lowest states are too close to rank with confidence."]}, "run_times": {"this_property": ["Our DFT code, r²SCAN single point with density of states (14 atoms, 6×6×6 k-mesh, 12×12×12 k-mesh for the density of states, spin-polarised): 63 s on 16 vCPUs (AMD EPYC)."]}}